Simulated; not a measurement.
{"formula": "Cm2SiI2", "space_group": "P-3m1", "property": "magnetic ground state among collinear orders", "method": {"name": "r²SCAN+rVV10", "program": "dft", "known_error": "On compounds of Ce, Yb and the actinides in our tests, it told rightly whether a magnet has a net moment or is an antiferromagnet in 29 of 41, and gave moments to 30 of 43 that have no magnetic order."}, "notes": ["The moments are spins alone, and a site's is that within a sphere whose radius is about 0.4 of its atom's shortest bond.", "The values with spin–orbit coupling rest on a further run, with no atom moved and the spins started along c. All the others leave it out.", "The polarisation is averaged over about 0.1 eV.", "Nearly all the compounds of Cm from which the hull is built are copies of like elements' compounds, so a missing competing phase is likelier than usual.", "Without a U, r²SCAN+rVV10 can turn an insulating oxide or halide with moments into a metal."], "caution": "Some of these results are doubtful; see the notes after them.", "structure": {"cell": {"a": 4.259, "c": 10.719}, "sites": [["Cm", "2d", "1/3", "2/3", 0.1488], ["Si", "1a", 0, 0, 0], ["I", "2d", "1/3", "2/3", 0.6608]], "relaxed_in": "r²SCAN+rVV10", "starting_structure": "a guess, made by putting other elements into another crystal's structure, with its cell estimated from like compounds, by learned potentials and a fit to DFT's volumes"}, "values": {"magnetic_order": "ferromagnetic", "kind_of_order_is_decided_in_this_method": false, "net_moment_μB_per_formula_unit": 14.0, "magnetisation_T": 0.97, "site_moments_μB": {"Cm": 6.79, "Si": -0.16, "I": -0.03}, "spin_polarisation_at_fermi_level_percent": 100, "whole_band_gap_of_the_insulating_spin_eV": 0.95, "with_spin_orbit": {"sizes_of_spin_moments_μB": {"Cm": 6.62, "Si": 0.17}, "net_spin_moment_μB_per_formula_unit": 13.68}, "without_it_on_the_same_k_points": {"sizes_of_spin_moments_μB": {"Cm": 6.79, "Si": 0.16}, "net_spin_moment_μB_per_formula_unit": 14.0}, "list_of_orders": [{"order": "parallel spins", "energy_meV_per_magnetic_atom": 0}, {"order": "spins opposed in none of the Cm–Cm pairs at 4.03 Å and all at 7.92 Å", "energy_meV_per_magnetic_atom": 0.1}, {"order": "spins opposed in 1/3 of the Cm–Cm pairs at 4.03 Å and 1/3 at 7.92 Å", "energy_meV_per_magnetic_atom": 1.0}, {"order": "spins opposed in 1/3 of the Cm–Cm pairs at 4.03 Å and 2/3 at 7.92 Å", "energy_meV_per_magnetic_atom": 1.0}, {"order": "spins opposed in all of the Cm–Cm pairs at 4.03 Å and none at 7.92 Å", "energy_meV_per_magnetic_atom": 4.5}]}, "ground_state": {"method": "r²SCAN+rVV10", "program": "dft", "energy_above_hull_meV_per_atom": 0}, "notes_on_the_results": {"notes": ["By their coarse meshes of k-points, the list's energies can be several meV off.", "The magnetic order is undecided, since the lowest states are too close to rank with confidence. One of them has opposed spins and no net moment, and the values are for another.", "No state is clearly lower than this one, of those found from eight collinear starts. The list's distances and energies, per Cm, are from rougher runs with fewer k-points, on the structure relaxed from parallel spins. With the full k-points, and relaxed only where that promised a gain, the best other state lies 0.1 meV per Cm lower. That is so slight that parallel spins are shown by convention. The list leaves out further states, from +5.4 up.", "It is a half-metal, with its gap in the minority spin.", "r²SCAN+rVV10 can choose the wrong magnetic order in a metal."]}}